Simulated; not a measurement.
{"series": "Interstitials diffusing along the Σ7 (321)[-111] symmetric tilt boundary of TiN (rock salt)", "what_changes": "the moving element", "about": "These values are gathered from the members' own records, and the series may have further members that aren't given here. A pair of members is compared in the methods that have both. The methods disagree on it if two put it in opposite orders, each by more than any stated margin, and it's otherwise too close to tell if one is within that margin. Signs are counted likewise. A percentage is null where the mean size is within the margin. Agreement between methods doesn't show that they're right.", "quantities": [{"quantity": "migration barrier in the easiest direction, in eV", "methods_and_checks": ["r²SCAN forms and saddles in the DFT code, from a learned potential's search, with the other methods as single points on those structures, scaled to their own lattices. They're at 0 K, with one defect in a small periodic cell. Each migration barrier counts from the lowest state in its own cell, so a boundary that binds the mover can have a higher one than the crystal and still carry more. A migration barrier leaves out the cost of forming the defect. No antisites were sought. Too few measurements could be compared to pass or fail our migration barriers in conducting compounds. The mean error of r²SCAN was 1.56 eV for 3 loosely measured activation energies of guests in films of TiN (205% of their size, with all of ours too high). Such measurements disagree widely, and a film may have open gaps between its grains."], "members": [{"member": "the N interstitial", "r²SCAN": 3.36, "PBEsol": 3.31, "RPBE": 3.09}, {"member": "O as an interstitial, or on a site beside an interstitial N atom", "r²SCAN": 3.99, "PBEsol": 3.77, "RPBE": 3.5}, {"member": "the Ti interstitial", "r²SCAN": 4.18, "PBEsol": 4.25, "RPBE": 4.0}, {"member": "Cu as an interstitial", "r²SCAN": 2.41, "PBEsol": 2.79, "RPBE": 2.21}], "agreement": {"margin": 0.05, "all methods": {"on_each_member's_sign": {"agree": 4, "disagree": 0}, "on_each_pair's_order": {"agree": 6, "disagree": 0}}, "PBEsol against r²SCAN": {"on_each_member's_sign": {"agree": 4, "disagree": 0}, "on_each_pair's_order": {"agree": 6, "disagree": 0}, "mean_difference": 0.045, "mean_absolute_difference_as_percent_of_the_mean_size": 5.2, "mean_absolute_difference_in_changes_between_members_as_percent_of_their_mean_size": 32.3}, "RPBE against r²SCAN": {"on_each_member's_sign": {"agree": 4, "disagree": 0}, "on_each_pair's_order": {"agree": 6, "disagree": 0}, "mean_difference": -0.285, "mean_absolute_difference_as_percent_of_the_mean_size": 8.2, "mean_absolute_difference_in_changes_between_members_as_percent_of_their_mean_size": 16.8}}}, {"quantity": "segregation energy of the lowest state, in eV (negative where it's bound)", "methods_and_checks": [{"for": ["the N interstitial", "O as an interstitial, or on a site beside an interstitial N atom"], "about": "r²SCAN forms and saddles in the DFT code, from a learned potential's search, with the other methods as single points on those structures, scaled to their own lattices. They're at 0 K, with one defect in a small periodic cell. Each migration barrier counts from the lowest state in its own cell, so a boundary that binds the mover can have a higher one than the crystal and still carry more. A migration barrier leaves out the cost of forming the defect. No antisites were sought. Too few measurements could be compared to pass or fail our migration barriers in conducting compounds. The mean error of r²SCAN was 1.56 eV for 3 loosely measured activation energies of guests in films of TiN (205% of their size, with all of ours too high). Such measurements disagree widely, and a film may have open gaps between its grains."}, {"for": ["the Ti interstitial", "Cu as an interstitial"], "about": "r²SCAN forms and saddles in the DFT code, from a learned potential's search, with the other methods as single points on those structures, scaled to their own lattices. They're at 0 K, with one defect in a small periodic cell. Each migration barrier counts from the lowest state in its own cell, so a boundary that binds the mover can have a higher one than the crystal and still carry more. A migration barrier leaves out the cost of forming the defect. No antisites were sought. Too few measurements could be compared to pass or fail our migration barriers in conducting compounds. The mean error of r²SCAN was 1.56 eV for 3 loosely measured activation energies of guests in films of TiN (205% of their size, with all of ours too high). Such measurements disagree widely, and a film may have open gaps between its grains. The perfect crystal's energy, from which a segregation energy counts, is corrected to a cell of 432 sites, by r²SCAN's change there, in every method. "}], "members": [{"member": "the N interstitial", "r²SCAN": -4.94, "PBEsol": -4.48, "RPBE": -4.68}, {"member": "O as an interstitial, or on a site beside an interstitial N atom", "r²SCAN": -5.75, "PBEsol": -5.58, "RPBE": -5.33}, {"member": "the Ti interstitial", "r²SCAN": -8.67, "PBEsol": -8.84, "RPBE": -8.36}, {"member": "Cu as an interstitial", "r²SCAN": -5.74, "PBEsol": -6.0, "RPBE": -5.44}], "agreement": {"margin": 0.05, "all methods": {"on_each_member's_sign": {"agree": 4, "disagree": 0}, "on_each_pair's_order": {"agree": 5, "disagree": 0, "too_close_to_tell": 1}}, "PBEsol against r²SCAN": {"on_each_member's_sign": {"agree": 4, "disagree": 0}, "on_each_pair's_order": {"agree": 5, "disagree": 0, "too_close_to_tell": 1}, "mean_difference": 0.05, "mean_absolute_difference_as_percent_of_the_mean_size": 4.2, "mean_absolute_difference_in_changes_between_members_as_percent_of_their_mean_size": 22.3}, "RPBE against r²SCAN": {"on_each_member's_sign": {"agree": 4, "disagree": 0}, "on_each_pair's_order": {"agree": 5, "disagree": 0, "too_close_to_tell": 1}, "mean_difference": 0.323, "mean_absolute_difference_as_percent_of_the_mean_size": 5.1, "mean_absolute_difference_in_changes_between_members_as_percent_of_their_mean_size": 4.4}}}, {"quantity": "migration barrier in the easiest direction less the perfect crystal's, in eV", "methods_and_checks": ["r²SCAN forms and saddles in the DFT code, from a learned potential's search, with the other methods as single points on those structures, scaled to their own lattices. They're at 0 K, with one defect in a small periodic cell. Each migration barrier counts from the lowest state in its own cell, so a boundary that binds the mover can have a higher one than the crystal and still carry more. A migration barrier leaves out the cost of forming the defect. No antisites were sought. Too few measurements could be compared to pass or fail our migration barriers in conducting compounds. The mean error of r²SCAN was 1.56 eV for 3 loosely measured activation energies of guests in films of TiN (205% of their size, with all of ours too high). Such measurements disagree widely, and a film may have open gaps between its grains."], "members": [{"member": "the N interstitial", "r²SCAN": 2.13, "PBEsol": 2.09, "RPBE": 1.92}, {"member": "O as an interstitial, or on a site beside an interstitial N atom", "r²SCAN": 2.68, "PBEsol": 2.38, "RPBE": 2.4}, {"member": "the Ti interstitial", "r²SCAN": 4.02, "PBEsol": 4.16, "RPBE": 3.85}, {"member": "Cu as an interstitial", "r²SCAN": 1.21, "PBEsol": 1.52, "RPBE": 1.13}], "agreement": {"margin": 0.05, "all methods": {"on_each_member's_sign": {"agree": 4, "disagree": 0}, "on_each_pair's_order": {"agree": 6, "disagree": 0}}, "PBEsol against r²SCAN": {"on_each_member's_sign": {"agree": 4, "disagree": 0}, "on_each_pair's_order": {"agree": 6, "disagree": 0}, "mean_difference": 0.0275, "mean_absolute_difference_as_percent_of_the_mean_size": 7.9, "mean_absolute_difference_in_changes_between_members_as_percent_of_their_mean_size": 22.4}, "RPBE against r²SCAN": {"on_each_member's_sign": {"agree": 4, "disagree": 0}, "on_each_pair's_order": {"agree": 6, "disagree": 0}, "mean_difference": -0.185, "mean_absolute_difference_as_percent_of_the_mean_size": 7.4, "mean_absolute_difference_in_changes_between_members_as_percent_of_their_mean_size": 7.1}}}, {"quantity": "activation energy of that mover's dilute flux in the easiest direction less the perfect crystal's, in eV (with the segregation energy counted)", "methods_and_checks": [{"for": ["the N interstitial", "O as an interstitial, or on a site beside an interstitial N atom"], "about": "r²SCAN forms and saddles in the DFT code, from a learned potential's search, with the other methods as single points on those structures, scaled to their own lattices. They're at 0 K, with one defect in a small periodic cell. Each migration barrier counts from the lowest state in its own cell, so a boundary that binds the mover can have a higher one than the crystal and still carry more. A migration barrier leaves out the cost of forming the defect. No antisites were sought. Too few measurements could be compared to pass or fail our migration barriers in conducting compounds. The mean error of r²SCAN was 1.56 eV for 3 loosely measured activation energies of guests in films of TiN (205% of their size, with all of ours too high). Such measurements disagree widely, and a film may have open gaps between its grains."}, {"for": ["the Ti interstitial", "Cu as an interstitial"], "about": "r²SCAN forms and saddles in the DFT code, from a learned potential's search, with the other methods as single points on those structures, scaled to their own lattices. They're at 0 K, with one defect in a small periodic cell. Each migration barrier counts from the lowest state in its own cell, so a boundary that binds the mover can have a higher one than the crystal and still carry more. A migration barrier leaves out the cost of forming the defect. No antisites were sought. Too few measurements could be compared to pass or fail our migration barriers in conducting compounds. The mean error of r²SCAN was 1.56 eV for 3 loosely measured activation energies of guests in films of TiN (205% of their size, with all of ours too high). Such measurements disagree widely, and a film may have open gaps between its grains. The perfect crystal's energy, from which a segregation energy counts, is corrected to a cell of 432 sites, by r²SCAN's change there, in every method. "}], "members": [{"member": "the N interstitial", "r²SCAN": -2.81, "PBEsol": -2.38, "RPBE": -2.76}, {"member": "O as an interstitial, or on a site beside an interstitial N atom", "r²SCAN": -3.07, "PBEsol": -3.2, "RPBE": -2.94}, {"member": "the Ti interstitial", "r²SCAN": -4.65, "PBEsol": -4.69, "RPBE": -4.52}, {"member": "Cu as an interstitial", "r²SCAN": -4.54, "PBEsol": -4.48, "RPBE": -4.31}], "agreement": {"margin": 0.05, "all methods": {"on_each_member's_sign": {"agree": 4, "disagree": 0}, "on_each_pair's_order": {"agree": 6, "disagree": 0}}, "PBEsol against r²SCAN": {"on_each_member's_sign": {"agree": 4, "disagree": 0}, "on_each_pair's_order": {"agree": 6, "disagree": 0}, "mean_difference": 0.08, "mean_absolute_difference_as_percent_of_the_mean_size": 4.4, "mean_absolute_difference_in_changes_between_members_as_percent_of_their_mean_size": 25.5}, "RPBE against r²SCAN": {"on_each_member's_sign": {"agree": 4, "disagree": 0}, "on_each_pair's_order": {"agree": 6, "disagree": 0}, "mean_difference": 0.135, "mean_absolute_difference_as_percent_of_the_mean_size": 3.6, "mean_absolute_difference_in_changes_between_members_as_percent_of_their_mean_size": 7.7}}}]}